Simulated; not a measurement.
{"reaction": "Ir(C2H4)(acac) + SiH2Cl2 → IrH(SiHCl2)(C2H4)(acac)", "what": "Oxidative addition in the gas: the metal inserts into the Si–H bond of SiH2Cl2.", "abbreviations": {"acac": "acetylacetonate, C5H7O2"}, "about": "One reaction of two uncharged molecules in the gas. The first is a precursor for atomic layer or chemical vapour deposition, a fragment of one or the product of its earlier exchanges, and the other a co-reactant, etchant, by-product or radical that it may meet. Such reactions run where doses overlap, and are only analogues of those on a surface. The reaction was listed by rule, so the same pair may react faster in another way, and its molecules may never have been made. Each is taken as a monomer, though some, such as BH3 and many of Al's, dimerise. Formulas show which atoms are joined, and no multiple bonds.", "method": {"program": "PySCF 2.15.1, in Gaussian basis sets with density fitting. Elements beyond Kr have scalar-relativistic core potentials, and lighter ones no relativity.", "search": "The learned potential OrbMol-v2 searched each molecule's shapes, conformers and spins. It sought the path from random guesses with the bonds half made, and by drawing the free molecules together, and followed each saddle down on both sides. Isomers of one complex are taken to interconvert freely.", "structures": "The lowest few forms of each molecule and the lowest path's saddles were relaxed in ωB97X-D3(BJ), in def2-TZVP with def2-SVP on C and H. So were that path's intermediates, and the reactants' complex and the deepest one where the potential binds them by over 34 kJ/mol, in one whole spin. That functional also gave the harmonic vibrations (by finite differences), the dipoles, the Mayer bond orders and the Hirshfeld charges, whose free atoms are spherical, spin-restricted Hartree–Fock ones.", "energies": "Single points on those structures in def2-TZVPD, with no counterpoise correction. ωB97M-V is the main method, and each molecule has the spin that is lowest in it. Open shells are unrestricted, and so is a singlet saddle, pair's complex or molecule with a partly filled d shell, where ωB97X-D3(BJ) finds that lower. Those states were tested for stability only in that functional, from which the others start. The d⁰ molecules of Cr, Ru and Os were tested too, unless a doubt says otherwise, but are taken as open shells only where all four functionals prefer that by 8 kJ/mol or more, since exact exchange favours it. Other singlet molecules are restricted and untested. r²SCAN has no exact exchange, and usually puts barriers too low. Spin–orbit coupling is left out, but for the levels of free O, OH and halogen atoms, which are from separate first-order PBE0 runs in our DFT code.", "thermal_terms": "Ideal gases at 1 bar, of rigid rotors with unscaled harmonic vibrations, each in one conformer. The entropy of modes under about 100 cm⁻¹ is damped by Grimme's formula. All the methods share these terms.", "rates": "Transition-state theory from the free reactants over each saddle, with Eckart's tunnelling. That is in series with their meeting, as hard spheres 5 Å across, and with the products' parting, by detailed balance with such a meeting (or for a single product, with its falling apart at kT/h). They're forward rates, in the limit of high pressure, with any complex in a steady state. An error of 10 kJ/mol changes one eightfold at 300 °C. The shared entropies' error can be tenfold too, and isn't in the spread."}, "known_errors": ["Against measurements on small molecules, ωB97M-V missed three of our five marks. Its reaction enthalpies are off by 7 kJ/mol on average (8%) in 27 cases with no transition metal, which passed, and by 20 (24%) in 14 with one, which missed. Its 16 rates of abstraction are off threefold on average, which passed. Its 12 other rates are off twentyfold, and their changes between like cases by 106%, which missed. The worst are its only two of transition metals: Ti(NMe2)4 with NH3 is ten million times too slow, for no known reason, and Fe(CO)4 with H2, which changes spin, 20,000 times too fast. Its 20 activation energies are off by 7 kJ/mol (42%), which missed. In that order CCSD(T), which lacks that Ti case, is off by 6%, 16%, elevenfold, eightfold and 21%. Four more cases have no calculated rate. Nearly all the rates are of silanes and germanes, and none is of Mo, W, Ru, Rh or Ir, nor of an exchange between centres, a silylation, an addition to an oxo or a transfer of O.", "In 47 random cases with a rate, most of them small, a separate search from other random starts gave one over ten times higher in 1 (2%), by 300,000 times, and over ten times lower in 2.", "DFT refines only the potential's lowest saddle for a stage, unless that fails. "], "molecules": {"Ir(C2H4)(acac)": {"spin": "singlet", "charges_e": ["Ir +0.18"], "dipole_D": 2.6, "symmetry_number": 1}, "SiH2Cl2": {"spin": "singlet", "reacting_bonds": ["Si–H 1.47 Å, order 0.94"], "charges_e": ["Si +0.35"], "dipole_D": 1.23, "symmetry_number": 2}, "IrH(SiHCl2)(C2H4)(acac)": {"spin": "singlet", "reacting_bonds": ["Ir–Si 2.24 Å, order 1.04", "Ir–H 1.58 Å, order 0.74"], "charges_e": ["Ir +0.15"], "dipole_D": 5.77, "symmetry_number": 1}}, "the_parted_bond_in_the_product": "Si–H 2.01 Å, order 0.24", "reaction_enthalpy_at_298_K_kJ_mol": {"ωB97M-V": -262.6, "PW6B95-D3(BJ)": -259.2, "PBE0-D3(BJ)": -272.0, "r²SCAN-D4": -277.5, "range": "18.3 kJ/mol, 7% of their mean size", "signs": "agree"}, "of_which_zero_point_kJ_mol": 9.1, "reaction_entropy_at_298_K_J_mol_K": -184.4, "ωB97M-V_reaction_free_energy_at_1_bar_kJ_mol": {"100 °C": -193.2, "200 °C": -174.0, "300 °C": -154.9, "400 °C": -135.9}, "paths": [{"whole_spin": "singlet", "tries": 88, "path": "The lowest found. A lower one may exist.", "stages": [{"no_barrier": "On the potential the free reactants can fall together into the product with no barrier. ωB97X-D3(BJ) single points at 25 places on that approach, from +4 to -291 kJ/mol over those molecules in their lowest spins, show none over 4 kJ/mol, though one between two of them wouldn't show, and that functional and basis tend to bind more than ωB97M-V does."}], "lowest_complexes_found": [{"what": "the reactants' complex", "enthalpy_over_the_free_reactants_at_298_K_kJ_mol": {"ωB97M-V": -189.9, "PW6B95-D3(BJ)": -189.1, "PBE0-D3(BJ)": -196.0, "r²SCAN-D4": -200.7, "range": "11.6 kJ/mol, 6% of their mean size", "signs": "agree"}, "entropy_at_298_K_J_mol_K": -182.2, "parting": ["Si–H 1.48 Å, order 0.94"], "forming": ["Ir–Si 2.28 Å, order 0.98", "Ir–H 3.11 Å, order 0.00"], "other_bonds_between_the_two": ["Ir–Cl 2.32 Å, order 0.77"], "charge_on_the_first_reactants_atoms_e": 0.29}]}], "rates": {"no_saddle": "The methods enter only by the reaction's free energy, so their agreement says nothing of the rate's error.", "°C": [100, 200, 300, 400], "log10_rate_constant_cm3_per_molecule_and_s": {"hard spheres": [-9.6, -9.5, -9.5, -9.5]}, "ωB97M-V_log10_chance_per_collision": [0.0, 0.0, 0.0, 0.0], "ωB97M-V_limited_at_300_°C_by": "the reactants' meeting, so this is only a ceiling, and the need to line up can make the real rate far lower"}, "doubts": ["A single product has to lose its energy in collisions, so at a reactor's low pressure the rate can be far lower, or the product may fall apart in another way."], "run_times": ["search over shapes, conformers and spins, with the learned potential OrbMol-v2, 2 runs (5 to 21 atoms): 13 to 54 s each on 4 vCPUs (Intel Xeon).", "ωB97X-D3(BJ) relaxations and vibrations, and single points in four functionals, in PySCF (21 atoms): 8,063 s on 8 vCPUs (AMD EPYC).", "ωB97X-D3(BJ) relaxations and vibrations, and single points in four functionals, in PySCF (5 atoms): 66 s on 4 vCPUs (AMD EPYC).", "search over shapes, conformers and spins, with the learned potential OrbMol-v2 (26 atoms): 171 s on 16 vCPUs (AMD EPYC).", "ωB97X-D3(BJ) relaxations and vibrations, and single points in four functionals, in PySCF (26 atoms): 5,285 s on 16 vCPUs (AMD EPYC).", "search for a reaction's path, with the learned potential OrbMol-v2 (26 atoms): 1,175 s on 16 vCPUs (AMD EPYC).", "ωB97X-D3(BJ) single points along a path, in PySCF (26 atoms): 1,676 s on 16 vCPUs (AMD EPYC).", "ωB97X-D3(BJ) relaxation of a complex, its vibrations, and single points in four functionals, in PySCF (26 atoms): 3,722 s on 16 vCPUs (AMD EPYC)."]}